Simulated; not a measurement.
{"material": "amorphous Si₆₁Ta₃₂Al₇ oxynitride with 32% N", "family": "silicate, aluminate and oxynitride glasses", "design": {"Al": 7, "Mg": 0, "Sr": 0, "La": 0, "Y": 0, "Sc": 0, "Ta": 32, "Ti": 0, "nitrogen": 32}, "nominal_atomic_percent": {"Si": 21.54, "Ta": 11.3, "Al": 2.47, "O": 43.99, "N": 20.7}, "method": "One small cell of this glass, which a learned potential quenched from the melt. r²SCAN in the DFT code relaxed the atoms without spin, in a cell whose volume the potential had set, and HSE06 was run on the result. A gap lies between a cell's highest filled and lowest empty levels at Γ, so tail and defect states count. The formation energy is from the elements' crystals and O₂ and N₂ molecules, with no correction. The quench is many orders of magnitude faster than any real melt's, and the glass has no hydrogen or pores, so a deposited film may be denser or lighter. This composition may crystallise, unmix or lose nitrogen when it is really melted.", "check_against_measurements": "None of these values has been checked against measurements.", "atoms_in_the_cell": {"Al": 2, "N": 17, "O": 36, "Si": 18, "Ta": 9}, "shows_crystalline_order": false, "formation_energy_ev_per_atom": -2.245, "r2scan_gap_ev": 2.703, "hse06_gap_ev": 3.656, "relaxation": {"converged": true, "steps": 14, "energy_change_ev": -0.445, "largest_force_left_ev_per_angstrom": 0.044}, "structure_from_the_learned_potential": {"cubic_cell_side_angstrom": 10.474, "positions_angstrom": {"Al": [[2.99, 8.93, 8.427], [9.6, 2.597, 6.423]], "N": [[10.116, 10.234, 8.656], [8.841, 4.741, 0.459], [1.424, 4.161, 3.491], [2.69, 0.064, 9.461], [1.733, 4.698, 0.034], [2.219, 9.484, 1.573], [6.107, 6.869, 0.121], [3.872, 9.268, 6.805], [0.231, 7.222, 0.257], [7.82, 6.421, 8.868], [3.01, 2.127, 5.086], [3.945, 10.192, 4.074], [3.891, 3.862, 2.966], [3.497, 8.147, 10.091], [0.906, 9.683, 6.268], [3.61, 6.41, 1.491], [6.587, 4.14, 1.503]], "O": [[5.493, 1.921, 2.455], [6.246, 5.134, 4.668], [7.891, 9.0, 9.716], [5.868, 8.464, 8.344], [8.745, 4.425, 3.302], [8.231, 5.92, 6.35], [7.436, 0.845, 8.394], [5.396, 2.06, 7.268], [5.398, 6.933, 6.421], [9.105, 9.354, 4.69], [0.517, 1.868, 0.017], [7.421, 7.577, 3.96], [2.486, 1.192, 7.25], [8.571, 0.787, 0.151], [2.243, 1.65, 2.495], [2.982, 3.284, 8.576], [1.207, 10.303, 4.039], [10.228, 5.531, 8.192], [6.726, 3.503, 9.033], [9.46, 7.958, 7.314], [3.824, 6.32, 4.534], [9.781, 1.279, 5.311], [6.908, 10.045, 3.394], [10.143, 3.941, 5.53], [4.783, 10.134, 0.989], [4.218, 3.29, 0.427], [7.93, 2.852, 6.792], [4.169, 5.478, 9.501], [6.605, 9.2, 5.882], [0.181, 2.454, 7.813], [10.398, 0.299, 1.986], [9.049, 2.486, 1.91], [9.955, 6.184, 4.286], [4.245, 4.502, 6.348], [1.48, 8.12, 8.228], [1.489, 6.931, 2.839]], "Si": [[9.772, 1.389, 1.001], [3.356, 9.757, 0.308], [10.417, 4.623, 4.15], [4.428, 6.76, 0.043], [8.256, 3.869, 1.807], [10.341, 10.295, 5.084], [8.496, 10.421, 9.262], [5.068, 3.374, 1.832], [4.958, 5.693, 5.518], [1.46, 0.22, 2.47], [2.615, 2.856, 3.574], [8.995, 6.45, 7.669], [3.229, 4.176, 9.931], [5.406, 8.52, 6.783], [0.238, 8.932, 7.638], [6.912, 2.31, 7.88], [6.912, 7.781, 9.377], [7.525, 9.099, 4.547]], "Ta": [[7.051, 5.041, 10.121], [5.217, 0.122, 2.786], [0.08, 5.455, 10.093], [8.011, 5.913, 4.532], [3.706, 2.738, 6.853], [2.906, 5.607, 3.082], [1.873, 7.578, 1.105], [2.763, 10.453, 5.628], [1.094, 1.14, 8.798]]}}, "structure_relaxed_by_dft": {"cubic_cell_side_angstrom": 10.474, "positions_angstrom": {"Al": [[2.974, 8.927, 8.449], [9.585, 2.563, 6.277]], "N": [[10.112, 10.305, 8.734], [8.773, 4.661, 0.272], [1.456, 4.118, 3.607], [2.598, 0.001, 9.521], [1.85, 5.106, 10.455], [2.098, 9.292, 1.571], [6.192, 6.964, 0.179], [3.872, 9.232, 6.818], [0.056, 7.141, 0.188], [7.81, 6.446, 8.854], [2.99, 2.105, 5.149], [3.985, 10.229, 4.11], [3.876, 3.819, 2.999], [3.48, 8.051, 10.08], [0.906, 9.796, 6.371], [3.751, 6.407, 1.596], [6.544, 4.127, 1.445]], "O": [[5.496, 1.897, 2.42], [6.298, 5.134, 4.694], [7.954, 9.036, 9.807], [5.938, 8.517, 8.354], [8.853, 4.743, 3.027], [8.187, 6.082, 6.356], [7.391, 0.823, 8.463], [5.386, 2.0, 7.221], [5.401, 6.895, 6.497], [9.098, 9.347, 4.785], [0.456, 1.99, 10.44], [7.493, 7.53, 3.967], [2.624, 1.163, 7.335], [8.543, 0.882, 0.22], [2.251, 1.547, 2.557], [2.951, 3.396, 8.598], [1.233, 10.133, 4.056], [10.23, 5.579, 8.075], [6.692, 3.513, 8.915], [9.433, 8.068, 7.382], [3.87, 6.352, 4.554], [9.896, 1.308, 5.126], [6.924, 9.968, 3.37], [9.667, 3.969, 5.275], [4.664, 10.036, 1.073], [4.107, 3.264, 0.467], [7.93, 2.687, 6.752], [4.462, 5.414, 9.653], [6.581, 9.157, 5.857], [0.252, 2.394, 7.617], [10.421, 0.375, 1.999], [9.072, 2.574, 1.974], [10.049, 6.229, 4.436], [4.288, 4.479, 6.324], [1.442, 8.121, 8.291], [1.386, 6.656, 2.669]], "Si": [[9.776, 1.477, 1.033], [3.25, 9.642, 0.355], [10.44, 4.689, 4.086], [4.527, 6.802, 0.151], [8.233, 3.931, 1.719], [10.377, 10.285, 5.09], [8.49, 0.006, 9.346], [5.038, 3.351, 1.828], [5.002, 5.691, 5.517], [1.463, 0.1, 2.484], [2.606, 2.795, 3.616], [8.994, 6.543, 7.662], [3.268, 4.271, 9.949], [5.419, 8.496, 6.813], [0.239, 8.998, 7.727], [6.894, 2.255, 7.855], [6.966, 7.832, 9.42], [7.535, 9.056, 4.552]], "Ta": [[6.95, 5.052, 10.03], [5.227, 0.099, 2.799], [0.015, 5.44, 9.972], [8.091, 5.883, 4.546], [3.71, 2.761, 6.893], [2.979, 5.592, 3.097], [1.783, 7.326, 0.981], [2.781, 10.461, 5.67], [1.1, 1.19, 8.807]]}}, "run_times": ["a learned potential's quench at 7 K/ps in LAMMPS, 4 melts to a run, 4 runs (399 to 402 atoms): 3,686 to 4,222 s each on 4 vCPUs (AMD EPYC).", "a learned potential's quench of 6 small cells in LAMMPS (82 atoms): 227 s on 4 vCPUs (AMD EPYC).", "r²SCAN relaxation, 6 runs (79 to 82 atoms): 29 to 209 s each on 16 vCPUs (AMD EPYC, Intel Xeon).", "r²SCAN single point, 6 runs (79 to 82 atoms): 7 to 35 s each on 16 vCPUs (AMD EPYC, Intel Xeon).", "HSE06 single point, 6 runs (79 to 82 atoms): 13 to 43 s each on 16 vCPUs (AMD EPYC, Intel Xeon)."]}